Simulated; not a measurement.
{"material": "F-43m GaAs(110) on Fm-3m HfO₂(110)", "family": "junctions of semiconductors and insulators", "design": {"substrate": "HfO2 Fm-3m", "film": "GaAs", "fit": 1}, "method": "One abrupt interface between two stoichiometric slabs in vacuum, at 0 K, with the film strained to the substrate. Indices are on the axes of each space group's standard setting. Each crystal was relaxed beforehand in r²SCAN+rVV10 in VASP. The learned potential PET-MAD ranked its faces and endings, and with D3 chose the arrangement, and but for magnetic metals and some other magnets set the film's thinning and inner displacements and each slab's far face, which DFT holds as they are. r²SCAN+rVV10 in our DFT code (PAW, 480 eV, dipole correction) relaxed up to 6 Å on each side of the interface, and the same atoms of each slab alone, for up to three pairs of endings. The values are those of the pair with the highest work of separation less the cost of its two cuts, which is the potential's less what the bare slabs gain in DFT. Band edges are those of the unstrained bulk crystals in HSE06, plus any spin–orbit shift from r²SCAN in VASP, lined up by the atoms' potentials in each slab's middle, and followed to the interface along any field there.", "check_against_measurements": {"summary": "The valence offsets were compared with published measurements on 103 pairs, whatever face was measured, and the conduction offsets on 40, many of them derived from measured gaps. They were 0.91 and 0.93 eV off (root mean square). Half of the valence offsets were within 0.38 eV, but 19 missed by over 1 eV, and the worst by 3.9 eV. Sorted afterwards, those with a face that is said to be made neutral by a partly filled plane, or with a warning of a field, did no better than predicting no change, and those with a gap of over 6 eV were about 1.2 eV off. The work and the dipole are unchecked. About a fifth of the library was added after this comparison: most of its magnets, ordered alloys and semimetals, every crystal of over 24 atoms, and those with Pr, Nd or a noble gas.", "properties": {"valence offset": {"bar": "missed, with a mean error in a change of 0.92 eV, against a bar of 0.35 and 1.76 for predicting no change", "least_change_taken_as_resolved": "0.95 eV"}, "conduction offset": {"bar": "missed, with a mean error in a change of 0.70 eV, against a bar of 0.35 and 1.42 for predicting no change", "least_change_taken_as_resolved": "0.95 eV"}}}, "known_limit": "Our DFT code often warns that a k-mesh, which is shifted off Γ, lacks the crystal's symmetry. For 107 bulk crystals with that warning, the HSE06 gaps were within 0.1 eV of VASP's. Its effect on the slabs is untested.", "warnings": ["Nothing tests how far the two crystals would react in time, or whether this interface could be grown. Other faces, endings or oxygen contents can give very different values."], "caution": "Some of these results are doubtful; see the notes after them.", "substrate": {"formula": "HfO2", "space_group": "Fm-3m", "lattice_lengths_A": [5.038, 5.038, 5.038], "face": "(110)", "cells_in_the_ending": 1, "outer_planes_before_relaxing": "HfO₂, HfO₂ at 1.8 Å", "on_the_relaxed_bare_face": "each element's outermost atom lies at a depth of 0.0 Å for O and 0.3 Å for Hf", "hse06_gap_eV": 5.43, "r2scan_rvv10_gap_without_spin_orbit_coupling_eV": 4.29, "spin_orbit_coupling_included": true, "bare_ionisation_energy_eV": 6.62, "bare_electron_affinity_eV": 1.18}, "film": {"formula": "GaAs", "space_group": "F-43m", "lattice_lengths_A": [5.65, 5.65, 5.65], "face": "(110)", "cells_in_the_ending": 1, "outer_planes_before_relaxing": "GaAs, GaAs at 2.0 Å", "on_the_relaxed_bare_face": "each element's outermost atom lies at a depth of 0.0 Å for As and 0.7 Å for Ga", "note": "The lattice lengths are the unstrained crystal's, and the bare levels the strained film's.", "hse06_gap_eV": 1.31, "r2scan_rvv10_gap_without_spin_orbit_coupling_eV": 1.02, "spin_orbit_coupling_included": true, "bare_ionisation_energy_eV": 5.25, "bare_electron_affinity_eV": 3.94}, "fit": "3 cells of GaAs(110) on 4 of HfO₂(110), with [1-1-2] along [1-10], in 71.8 Å² and 204 atoms; the film is strained by +3.0% and +3.0% in the plane and −1.4% along its normal", "values": {"valence_offset_eV": 3.17, "conduction_offset_eV": -0.96, "work_of_separation_J_per_m2": 0.77, "shortest_distance_across_A": 1.85, "interface_dipole_eV": 1.8, "alignment": "straddling (type I), with the lower conduction edge in GaAs and the higher valence edge in GaAs"}, "standard_errors": {}, "definitions": {"valence_offset_eV": "The film's valence edge less the substrate's.", "conduction_offset_eV": "The film's conduction edge less the substrate's.", "work_of_separation_J_per_m2": "The energy to part the interface into two relaxed slabs, with the film still strained.", "shortest_distance_across_A": "The shortest distance between an atom of the substrate and one of the film.", "interface_dipole_eV": "How far joining raises the film's levels against the substrate's, from where a common vacuum level puts them."}, "search": ["the learned potential PET-MAD, with D3's dispersion, relaxed 32 placings, and has a work of separation of 0.79 J/m² for this one", "HfO₂ ends, before relaxing and in one cell of its face, in HfO₂, HfO₂ at 1.8 Å", "GaAs ends, before relaxing and in one cell of its face, in GaAs, GaAs at 2.0 Å"], "other_endings": [], "bonding": "shortest distance across 1.85 Å (Ga–O, the film's atom first); contacts within 1.17 times their covalent radii and 0.7 Å of both atoms' shortest: Ga–O 2.8 per nm² at 1.85–2.04 Å, As–Hf 4.2 per nm² at 2.77–3.28 Å", "structure": {"cell_A": [[7.125, 0.0, 0.0], [0.0, 10.076, 0.0], [0.0, 0.0, 56.0]], "symbols": "Hf O O Hf O O Hf O O Hf O O Hf O O Hf O O Hf O O Hf O O Hf O O Hf O O Hf O O Hf O O Hf O O Hf O O Hf O O Hf O O Hf O O Hf O O Hf O O Hf O O Hf O O Hf O O Hf O O Hf O O Hf O O Hf O O Hf O O Hf O O Hf O O Hf O O Hf O O Hf O O Hf O O Hf O O Hf O O Hf O O Hf O O Hf O O Hf O O Hf O O Hf O O Hf O O Hf O O Hf O O Ga As Ga As Ga As Ga As Ga As Ga As Ga As Ga As Ga As Ga As Ga As Ga As Ga As Ga As Ga As Ga As Ga As Ga As Ga As Ga As Ga As Ga As Ga As Ga As Ga As Ga As Ga As Ga As Ga As Ga As Ga As Ga As Ga As Ga As Ga As Ga As", "substrate_atoms": 132, "positions_from_the_learned_potential_A": [[3.56, 10.07, 7.04], [1.78, 1.21, 6.79], [1.78, 3.82, 6.78], [1.78, 2.52, 8.44], [3.56, 3.76, 8.61], [0.0, 1.26, 8.61], [7.12, 0.0, 10.46], [1.78, 1.26, 10.39], [1.78, 3.78, 10.39], [1.78, 2.52, 12.18], [0.0, 3.78, 12.18], [3.56, 1.26, 12.18], [0.0, 0.0, 13.96], [1.78, 1.26, 13.96], [1.78, 3.78, 13.96], [1.78, 2.52, 15.74], [0.0, 3.78, 15.74], [0.0, 1.26, 15.74], [0.0, 0.0, 17.52], [1.78, 1.26, 17.52], [1.78, 3.78, 17.52], [1.78, 2.52, 19.3], [0.0, 3.78, 19.3], [0.0, 1.26, 19.3], [7.12, 0.01, 21.07], [1.74, 1.23, 21.28], [1.8, 3.76, 21.02], [1.79, 2.58, 22.96], [0.07, 3.77, 22.77], [6.75, 1.2, 23.16], [0.12, 10.01, 24.73], [1.75, 1.1, 24.32], [1.73, 3.83, 24.7], [3.56, 5.03, 7.04], [1.78, 6.25, 6.79], [1.78, 8.86, 6.78], [1.78, 7.55, 8.44], [3.56, 8.8, 8.61], [0.0, 6.3, 8.61], [7.12, 5.04, 10.46], [1.78, 6.3, 10.39], [1.78, 8.82, 10.39], [1.78, 7.56, 12.18], [0.0, 8.82, 12.18], [3.56, 6.3, 12.18], [0.0, 5.04, 13.96], [1.78, 6.3, 13.96], [1.78, 8.82, 13.96], [1.78, 7.56, 15.74], [0.0, 8.82, 15.74], [0.0, 6.3, 15.74], [0.0, 5.04, 17.52], [1.78, 6.3, 17.52], [1.78, 8.82, 17.52], [1.78, 7.56, 19.3], [0.0, 8.82, 19.3], [0.0, 6.3, 19.3], [7.1, 5.05, 20.99], [1.8, 6.26, 21.11], [1.75, 8.8, 21.04], [1.82, 7.41, 22.81], [0.3, 8.76, 23.16], [7.03, 6.29, 22.77], [7.11, 5.04, 24.38], [1.75, 6.32, 24.56], [1.86, 9.04, 25.61], [0.0, 10.07, 7.04], [5.34, 1.21, 6.79], [5.34, 3.82, 6.78], [5.35, 2.52, 8.44], [0.0, 3.76, 8.61], [3.56, 1.26, 8.61], [3.56, 0.0, 10.46], [5.34, 1.26, 10.39], [5.34, 3.78, 10.39], [5.34, 2.52, 12.18], [3.56, 3.78, 12.18], [7.12, 1.26, 12.18], [3.56, 0.0, 13.96], [5.34, 1.26, 13.96], [5.34, 3.78, 13.96], [5.34, 2.52, 15.74], [3.56, 3.78, 15.74], [3.56, 1.26, 15.74], [3.56, 0.0, 17.52], [5.34, 1.26, 17.52], [5.34, 3.78, 17.52], [5.34, 2.52, 19.3], [3.56, 3.78, 19.3], [3.56, 1.26, 19.3], [3.57, 10.07, 21.14], [5.36, 1.25, 21.01], [5.33, 3.77, 21.11], [5.33, 2.6, 22.84], [3.48, 3.78, 22.86], [3.8, 1.22, 22.98], [3.45, 0.02, 24.72], [4.24, 1.24, 25.99], [5.39, 3.77, 24.56], [0.0, 5.03, 7.04], [5.34, 6.25, 6.79], [5.34, 8.86, 6.78], [5.35, 7.55, 8.44], [0.0, 8.8, 8.61], [3.56, 6.3, 8.61], [3.56, 5.04, 10.46], [5.34, 6.3, 10.39], [5.34, 8.82, 10.39], [5.34, 7.56, 12.18], [3.56, 8.82, 12.18], [7.12, 6.3, 12.18], [3.56, 5.04, 13.96], [5.34, 6.3, 13.96], [5.34, 8.82, 13.96], [5.34, 7.56, 15.74], [3.56, 8.82, 15.74], [3.56, 6.3, 15.74], [3.56, 5.04, 17.52], [5.34, 6.3, 17.52], [5.34, 8.82, 17.52], [5.34, 7.56, 19.3], [3.56, 8.82, 19.3], [3.56, 6.3, 19.3], [3.59, 5.04, 21.01], [5.33, 6.27, 20.99], [5.38, 8.83, 21.29], [5.32, 7.62, 23.12], [3.36, 8.76, 22.99], [3.68, 6.27, 22.88], [3.52, 5.02, 24.54], [5.41, 6.3, 24.74], [5.33, 9.19, 24.48], [6.92, 2.47, 48.56], [4.77, 1.47, 49.22], [3.7, 2.23, 47.12], [1.35, 1.37, 47.04], [0.12, 2.25, 45.07], [4.88, 1.4, 45.09], [3.69, 2.24, 43.11], [1.34, 1.38, 43.11], [0.13, 2.24, 41.14], [4.9, 1.38, 41.14], [3.69, 2.24, 39.17], [1.34, 1.38, 39.17], [0.13, 2.24, 37.2], [4.9, 1.38, 37.2], [3.69, 2.24, 35.23], [1.34, 1.38, 35.23], [0.13, 2.24, 33.26], [4.9, 1.38, 33.26], [3.65, 2.24, 31.3], [1.3, 1.39, 31.29], [0.03, 2.18, 29.31], [4.81, 1.37, 29.35], [3.48, 2.14, 27.4], [1.04, 1.47, 27.28], [2.17, 5.83, 48.56], [0.02, 4.83, 49.22], [6.07, 5.59, 47.12], [3.73, 4.73, 47.04], [2.49, 5.6, 45.07], [0.13, 4.76, 45.09], [6.07, 5.6, 43.11], [3.71, 4.74, 43.11], [2.5, 5.6, 41.14], [0.15, 4.74, 41.14], [6.07, 5.6, 39.17], [3.71, 4.74, 39.17], [2.5, 5.6, 37.2], [0.15, 4.74, 37.2], [6.07, 5.6, 35.23], [3.71, 4.74, 35.23], [2.5, 5.6, 33.26], [0.15, 4.74, 33.26], [6.06, 5.61, 31.3], [3.7, 4.75, 31.28], [2.5, 5.6, 29.26], [0.18, 4.7, 29.35], [5.81, 5.85, 27.83], [3.71, 4.71, 27.31], [4.54, 9.18, 48.56], [2.4, 8.18, 49.22], [1.32, 8.95, 47.12], [6.1, 8.09, 47.04], [4.87, 8.96, 45.07], [2.51, 8.12, 45.09], [1.32, 8.96, 43.11], [6.09, 8.1, 43.11], [4.88, 8.96, 41.14], [2.53, 8.1, 41.14], [1.32, 8.96, 39.17], [6.09, 8.1, 39.17], [4.88, 8.96, 37.2], [2.53, 8.1, 37.2], [1.32, 8.96, 35.23], [6.09, 8.1, 35.23], [4.88, 8.96, 33.26], [2.53, 8.1, 33.26], [1.35, 8.95, 31.26], [6.11, 8.11, 31.31], [4.97, 8.97, 29.31], [2.63, 8.09, 29.31], [1.32, 9.1, 27.51], [6.12, 8.18, 27.31]], "relaxed_positions_A": [[3.56, 10.07, 7.04], [1.78, 1.21, 6.79], [1.78, 3.82, 6.78], [1.78, 2.52, 8.44], [3.56, 3.76, 8.61], [0.0, 1.26, 8.61], [7.12, 0.0, 10.46], [1.78, 1.26, 10.39], [1.78, 3.78, 10.39], [1.78, 2.52, 12.18], [0.0, 3.78, 12.18], [3.56, 1.26, 12.18], [0.0, 0.0, 13.96], [1.78, 1.26, 13.96], [1.78, 3.78, 13.96], [1.78, 2.52, 15.74], [0.0, 3.78, 15.74], [0.0, 1.26, 15.74], [0.0, 0.0, 17.52], [1.78, 1.26, 17.52], [1.78, 3.78, 17.52], [1.78, 2.52, 19.3], [0.0, 3.78, 19.3], [0.0, 1.26, 19.3], [7.11, -0.0, 21.14], [1.74, 1.21, 21.27], [1.81, 3.74, 21.02], [1.81, 2.59, 22.97], [0.08, 3.76, 22.77], [6.74, 1.17, 23.12], [0.14, 10.01, 24.78], [1.74, 1.08, 24.28], [1.74, 3.82, 24.68], [3.56, 5.03, 7.04], [1.78, 6.25, 6.79], [1.78, 8.86, 6.78], [1.78, 7.55, 8.44], [3.56, 8.8, 8.61], [0.0, 6.3, 8.61], [7.12, 5.04, 10.46], [1.78, 6.3, 10.39], [1.78, 8.82, 10.39], [1.78, 7.56, 12.18], [0.0, 8.82, 12.18], [3.56, 6.3, 12.18], [0.0, 5.04, 13.96], [1.78, 6.3, 13.96], [1.78, 8.82, 13.96], [1.78, 7.56, 15.74], [0.0, 8.82, 15.74], [0.0, 6.3, 15.74], [0.0, 5.04, 17.52], [1.78, 6.3, 17.52], [1.78, 8.82, 17.52], [1.78, 7.56, 19.3], [0.0, 8.82, 19.3], [0.0, 6.3, 19.3], [7.1, 5.04, 21.0], [1.8, 6.24, 21.11], [1.75, 8.78, 21.04], [1.82, 7.41, 22.82], [0.29, 8.76, 23.15], [7.02, 6.29, 22.78], [7.12, 5.03, 24.39], [1.77, 6.3, 24.54], [1.85, 9.03, 25.58], [0.0, 10.07, 7.04], [5.34, 1.21, 6.79], [5.34, 3.82, 6.78], [5.35, 2.52, 8.44], [0.0, 3.76, 8.61], [3.56, 1.26, 8.61], [3.56, 0.0, 10.46], [5.34, 1.26, 10.39], [5.34, 3.78, 10.39], [5.34, 2.52, 12.18], [3.56, 3.78, 12.18], [7.12, 1.26, 12.18], [3.56, 0.0, 13.96], [5.34, 1.26, 13.96], [5.34, 3.78, 13.96], [5.34, 2.52, 15.74], [3.56, 3.78, 15.74], [3.56, 1.26, 15.74], [3.56, 0.0, 17.52], [5.34, 1.26, 17.52], [5.34, 3.78, 17.52], [5.34, 2.52, 19.3], [3.56, 3.78, 19.3], [3.56, 1.26, 19.3], [3.56, 10.06, 21.18], [5.35, 1.22, 20.99], [5.33, 3.74, 21.11], [5.33, 2.6, 22.85], [3.49, 3.79, 22.86], [3.79, 1.24, 22.96], [3.44, 0.03, 24.74], [4.22, 1.31, 25.93], [5.4, 3.78, 24.54], [0.0, 5.03, 7.04], [5.34, 6.25, 6.79], [5.34, 8.86, 6.78], [5.35, 7.55, 8.44], [0.0, 8.8, 8.61], [3.56, 6.3, 8.61], [3.56, 5.04, 10.46], [5.34, 6.3, 10.39], [5.34, 8.82, 10.39], [5.34, 7.56, 12.18], [3.56, 8.82, 12.18], [7.12, 6.3, 12.18], [3.56, 5.04, 13.96], [5.34, 6.3, 13.96], [5.34, 8.82, 13.96], [5.34, 7.56, 15.74], [3.56, 8.82, 15.74], [3.56, 6.3, 15.74], [3.56, 5.04, 17.52], [5.34, 6.3, 17.52], [5.34, 8.82, 17.52], [5.34, 7.56, 19.3], [3.56, 8.82, 19.3], [3.56, 6.3, 19.3], [3.59, 5.04, 21.03], [5.34, 6.22, 20.94], [5.38, 8.78, 21.29], [5.34, 7.65, 23.16], [3.36, 8.77, 22.98], [3.7, 6.29, 22.85], [3.53, 5.04, 24.54], [5.41, 6.31, 24.75], [5.33, 9.22, 24.46], [6.9, 2.49, 48.53], [4.75, 1.49, 49.18], [3.68, 2.26, 47.09], [1.33, 1.4, 47.01], [0.1, 2.27, 45.03], [4.86, 1.42, 45.05], [3.67, 2.26, 43.07], [1.32, 1.41, 43.07], [0.11, 2.26, 41.1], [4.88, 1.41, 41.1], [3.67, 2.26, 39.13], [1.32, 1.41, 39.13], [0.11, 2.26, 37.17], [4.88, 1.41, 37.16], [3.67, 2.26, 35.2], [1.32, 1.41, 35.2], [0.11, 2.26, 33.23], [4.88, 1.41, 33.23], [3.64, 2.26, 31.27], [1.28, 1.41, 31.26], [0.02, 2.22, 29.29], [4.81, 1.41, 29.32], [3.48, 2.19, 27.38], [1.04, 1.49, 27.25], [2.15, 5.85, 48.53], [-0.0, 4.85, 49.18], [6.05, 5.62, 47.09], [3.7, 4.76, 47.01], [2.47, 5.63, 45.03], [0.11, 4.78, 45.05], [6.04, 5.62, 43.07], [3.69, 4.77, 43.07], [2.48, 5.62, 41.1], [0.13, 4.77, 41.1], [6.04, 5.62, 39.13], [3.69, 4.77, 39.13], [2.48, 5.62, 37.17], [0.13, 4.77, 37.16], [6.04, 5.62, 35.2], [3.69, 4.77, 35.2], [2.48, 5.62, 33.23], [0.13, 4.77, 33.23], [6.04, 5.64, 31.26], [3.69, 4.77, 31.25], [2.49, 5.62, 29.26], [0.17, 4.73, 29.29], [5.8, 5.89, 27.79], [3.7, 4.74, 27.3], [4.52, 9.21, 48.53], [2.37, 8.21, 49.18], [1.3, 8.98, 47.09], [6.08, 8.12, 47.01], [4.85, 8.99, 45.03], [2.48, 8.14, 45.05], [1.29, 8.98, 43.07], [6.07, 8.13, 43.07], [4.86, 8.98, 41.1], [2.5, 8.13, 41.1], [1.29, 8.98, 39.13], [6.07, 8.13, 39.13], [4.86, 8.98, 37.17], [2.5, 8.13, 37.16], [1.29, 8.98, 35.2], [6.07, 8.13, 35.2], [4.86, 8.98, 33.23], [2.5, 8.13, 33.23], [1.33, 8.98, 31.24], [6.1, 8.13, 31.28], [4.96, 9.02, 29.3], [2.63, 8.11, 29.28], [1.28, 9.12, 27.54], [6.11, 8.24, 27.29]], "largest_force_eV_per_A": 0.078}, "notes_on_the_results": {"warnings": ["The joined cell has rearranged, moving an atom of O in HfO₂ by 1.7 Å, and another search could end elsewhere.", "The crystals have begun to react or mix, and the values include that. These atoms have lost at least half of their shortest bonds to their own crystal, and are bonded to the other: 1 O of HfO₂ (from Hf to Ga)."]}, "run_times": ["structure search with the learned potential PET-MAD and D3 (204 atoms): 484 s on 16 vCPUs (Intel Xeon).", "r²SCAN+rVV10 potentials and edges of a bulk crystal in our DFT code, 2 runs (2 to 3 atoms): 7 to 9 s each on 16 vCPUs (Intel Xeon).", "HSE06 band edges of a bulk crystal in our DFT code, 2 runs (2 to 3 atoms): 8 to 11 s each on 16 vCPUs (Intel Xeon).", "r²SCAN+rVV10 relaxation of a slab in our DFT code, 3 runs (72 to 204 atoms): 55 to 658 s each on 16 vCPUs (AMD EPYC).", "r²SCAN+rVV10 single point of a slab in our DFT code, 3 runs (72 to 204 atoms): 72 to 455 s each on 16 vCPUs (AMD EPYC)."]}